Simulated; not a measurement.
{"material": "amorphous Ge₂₆Se₃₇Te₃₇", "family": "chalcogenide glasses", "design": {"Ge": 26, "As": 0, "Sb": 0, "Si": 0, "Ga": 0, "chalcogens": {"Te": 50, "Se": 50}}, "nominal_atomic_percent": {"Ge": 26, "Se": 37.0, "Te": 37.0}, "method": "One small cell of this glass, which a learned potential quenched from the melt. r²SCAN-D3 in the DFT code relaxed the atoms without spin, in a cell whose volume the potential had set, and HSE06 was run on the result. A gap lies between a cell's highest filled and lowest empty levels at Γ. The gap without tail states leaves about four orbitals per hundred atoms out of each band. The formation energy is from the elements' crystals, with no correction. The quench is many orders of magnitude faster than any real melt's, and the glass has no hydrogen or pores, so a deposited film may be denser or lighter. This composition may crystallise or unmix when it is really melted. In tests r²SCAN-D3 lowered the potential's resting cells by 20 to 75 meV/atom, so the potential's structures are approximate.", "check_against_measurements": "None of these values has been checked against measurements.", "atoms_in_the_cell": {"Ge": 21, "Se": 30, "Te": 30}, "shows_crystalline_order": false, "formation_energy_ev_per_atom": -0.057, "r2scan_gap_ev": 0.832, "r2scan_gap_without_tail_states_ev": 1.221, "hse06_gap_ev": 1.276, "hse06_gap_without_tail_states_ev": 1.644, "relaxation": {"converged": true, "steps": 18, "energy_change_ev": -2.719, "largest_force_left_ev_per_angstrom": 0.047}, "structure_from_the_learned_potential": {"cubic_cell_side_angstrom": 13.99, "positions_angstrom": {"Ge": [[12.555, 5.096, 2.427], [11.434, 4.23, 13.308], [10.519, 10.452, 7.302], [4.65, 7.814, 0.712], [13.22, 7.543, 13.714], [11.278, 3.506, 6.878], [8.384, 5.807, 8.125], [13.803, 11.537, 7.443], [11.991, 10.635, 13.496], [9.604, 3.002, 10.516], [1.455, 11.934, 4.741], [11.295, 1.866, 3.763], [4.53, 1.216, 10.682], [11.137, 13.919, 12.417], [5.726, 1.727, 1.947], [4.031, 9.637, 3.761], [1.018, 10.571, 1.677], [0.992, 4.524, 13.911], [4.352, 4.341, 1.071], [10.411, 5.014, 5.029], [2.531, 13.628, 8.274]], "Se": [[12.152, 6.495, 4.356], [10.073, 1.023, 0.304], [9.636, 10.875, 13.735], [4.607, 12.592, 7.794], [2.765, 8.177, 13.233], [9.655, 5.031, 11.714], [3.5, 2.513, 2.347], [12.43, 9.027, 11.853], [12.713, 9.81, 1.649], [13.526, 5.38, 12.172], [1.441, 12.69, 10.165], [6.003, 3.046, 10.927], [4.272, 6.242, 2.465], [6.616, 3.657, 0.853], [11.732, 12.184, 8.386], [1.196, 10.548, 9.106], [0.817, 5.942, 1.814], [13.924, 10.221, 5.499], [3.202, 4.736, 13.024], [5.467, 9.746, 1.858], [3.827, 11.773, 4.779], [3.377, 0.838, 12.731], [4.851, 8.251, 5.552], [9.804, 3.635, 3.121], [13.092, 12.704, 13.074], [8.767, 3.375, 8.269], [1.905, 8.848, 3.072], [10.901, 1.284, 6.007], [0.942, 12.767, 2.591], [0.829, 13.611, 6.48]], "Te": [[13.821, 2.617, 3.473], [6.667, 9.231, 11.781], [5.635, 12.896, 10.124], [11.837, 1.677, 10.562], [10.912, 13.719, 2.338], [8.107, 10.284, 8.268], [2.973, 6.532, 5.781], [11.866, 8.234, 7.463], [9.974, 11.053, 4.834], [1.849, 7.314, 8.166], [1.087, 1.58, 11.745], [6.924, 0.967, 4.125], [2.272, 10.665, 13.394], [5.107, 8.556, 9.595], [6.612, 6.91, 13.244], [5.97, 3.226, 5.71], [8.328, 6.456, 5.616], [0.26, 5.175, 8.857], [9.422, 12.126, 11.536], [2.935, 2.171, 8.761], [7.214, 12.444, 2.544], [10.3, 7.047, 9.418], [13.983, 3.759, 6.492], [3.413, 2.387, 5.8], [5.803, 13.589, 0.45], [10.876, 6.538, 0.701], [7.344, 10.973, 5.67], [5.954, 5.988, 9.141], [0.166, 2.116, 0.458], [7.873, 1.562, 11.831]]}}, "structure_relaxed_by_dft": {"cubic_cell_side_angstrom": 13.99, "positions_angstrom": {"Ge": [[12.852, 5.406, 2.732], [11.502, 4.028, 13.226], [10.157, 10.106, 6.954], [4.72, 7.807, 0.709], [13.314, 7.478, 13.787], [11.887, 3.737, 7.452], [8.36, 5.939, 8.406], [13.342, 11.628, 7.151], [12.046, 10.619, 13.519], [9.416, 2.971, 10.585], [1.54, 11.913, 4.758], [11.272, 1.971, 4.136], [4.54, 1.206, 10.442], [11.094, 0.035, 12.601], [5.849, 1.472, 1.895], [4.069, 9.615, 3.761], [1.12, 10.67, 1.631], [0.993, 4.476, 13.94], [4.463, 4.274, 0.973], [10.735, 5.084, 5.543], [2.26, 13.519, 8.512]], "Se": [[12.313, 6.73, 4.591], [9.988, 0.992, 0.565], [9.709, 10.999, 13.825], [3.954, 11.892, 8.741], [2.722, 8.153, 13.326], [9.434, 4.813, 12.055], [3.494, 2.308, 2.103], [12.456, 8.947, 11.945], [12.805, 9.951, 1.696], [13.596, 5.378, 12.203], [0.52, 12.963, 10.049], [5.942, 3.018, 11.007], [4.619, 6.119, 2.419], [6.614, 3.378, 0.644], [11.129, 12.245, 7.551], [0.47, 10.795, 9.055], [1.083, 5.834, 1.905], [13.886, 10.251, 5.285], [3.192, 4.655, 12.989], [5.496, 9.731, 1.862], [3.873, 11.607, 5.052], [3.277, 0.499, 12.359], [4.966, 8.047, 5.311], [9.77, 3.746, 3.745], [13.055, 12.759, 13.096], [8.731, 3.534, 8.384], [1.887, 8.915, 3.074], [11.401, 1.527, 6.446], [1.175, 12.854, 2.619], [0.766, 13.547, 6.435]], "Te": [[13.574, 2.997, 3.439], [6.686, 9.289, 11.657], [6.041, 13.266, 9.582], [11.736, 1.725, 10.656], [11.004, 13.829, 2.619], [7.805, 10.06, 7.917], [2.897, 6.571, 5.537], [11.682, 8.119, 7.755], [9.712, 10.102, 4.366], [1.798, 7.765, 7.763], [1.083, 1.707, 11.681], [6.953, 1.043, 4.188], [2.405, 10.655, 13.363], [4.888, 8.442, 9.689], [6.749, 7.097, 13.263], [5.966, 3.561, 5.014], [8.531, 6.478, 5.898], [1.334, 5.319, 8.939], [9.511, 12.192, 11.6], [2.941, 2.024, 8.555], [7.66, 12.494, 2.375], [10.16, 7.276, 9.829], [0.494, 4.083, 6.603], [3.346, 2.853, 4.656], [5.53, 13.179, 0.762], [11.028, 6.117, 1.004], [7.309, 11.272, 5.13], [5.843, 5.937, 9.17], [0.205, 2.009, 0.321], [7.707, 1.224, 11.619]]}}, "run_times": ["a learned potential's quench at 0.5 K/ps in LAMMPS, 4 melts to a run, 4 runs (400 atoms): 6,082 to 6,176 s each on 4 vCPUs (AMD EPYC).", "a learned potential's quench of 6 small cells in LAMMPS (81 atoms): 216 s on 4 vCPUs (AMD EPYC).", "r²SCAN-D3 relaxation, 6 runs (81 atoms): 276 to 402 s each on 16 vCPUs (Intel Xeon).", "r²SCAN-D3 single point, 6 runs (81 atoms): 10 to 20 s each on 16 vCPUs (AMD EPYC, Intel Xeon).", "HSE06 single point, 6 runs (81 atoms): 37 to 50 s each on 16 vCPUs (AMD EPYC, Intel Xeon)."]}